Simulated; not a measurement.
{"film": "amorphous In–Zn oxide (In:Zn = 5:1)", "defect": "one H in an oxygen vacancy", "series": "Single H atoms in oxygen vacancies in amorphous In–Zn oxide (In:Zn = 5:1), from site to site", "method": "Plane-wave PAW DFT in our DFT code, at the one k-point (¼, ¼, ¼) and at the film's own fixed lattice. r²SCAN found the structures, with the middle of a smooth cutoff at 330 eV in the searches and then at 540 eV. HSE06, DD-PBE0 and HISS are single points at those structures, at 510 eV. DD-PBE0 has 1/ε∞ = 0.244 of exact exchange, by the film's calculated ε∞, and HISS is a double range-separated hybrid. An even number of electrons was relaxed without spin, and then tested for a lower magnetic state in r²SCAN, but in the hybrids only at saddles with a narrow gap. \"HSE06, relaxed\" is no single point, but has each structure converged again in HSE06. At each charge DFT relaxed starting structures about the site, and for a full shell that stayed there a learned potential proposed more. The lowest form at the site was taken, which needn't be the lowest in the cell. Where hops were searched, it then settled, step by step, into any lower minimum that it reaches with its electrons kept, either over less than 0.2 eV or, if that minimum is no hop away, by a way no higher than its lowest hop. Values are for the settled form unless they say otherwise. Only forms with the H on metal were searched, and a hydroxyl beside trapped electrons may lie lower. Further electrons count as the defect's if a metal within 4.2 Å of the H has a good share of them, so their trap may be a new bond beside it. Some starts at −1 moved metals or an O by 1 to 3 Å to make room for one, and how fast such a form arises is unknown. The learned potential followed up only the first round of those starts, and only where that gave a new or lower form. A hop moves an O or H by over 1.5 Å to another site, or changes what an H is bonded to. It keeps any trapped electrons at every minimum and saddle on its way, and in r²SCAN has a barrier back of at least 0.15 eV. Its barrier is r²SCAN's highest saddle over the start, with no zero-point energy or correction for images. Where it has several, those within 0.1 eV of that one were tested too, and some lower ones, as where its prefactor is large. Its rate adds the waiting time over any of them that lengthens the wait by a quarter or more in some method. An untested one may still be the slowest. A rate is along that one way, and counts no time in any minimum but the start. A hop's end may fall further. A single hop may be undone, so these aren't the activation energies of diffusion. Climbing-image nudged elastic bands (NEBs) ran towards the likeliest neighbouring minima. A saddle was sought at each hump, and any that converged was relaxed down both sides, until saddles, or NEBs with no hump, joined the two ends, or a few rounds had run. The lowest hops found are given, with each sort of end in turn. Rates are from harmonic transition-state theory with quantum modes and no thermal expansion, times Skodje and Truhlar's tunnelling factor for a parabolic barrier. A prefactor is one saddle's rate divided by exp(−barrier/kT), so it includes the zero-point energy, which the barrier leaves out. Every method's rate has r²SCAN's prefactor, in which any other mode within 15 cm⁻¹ of zero counts as 15. The modes are the whole cell's, at the lower cutoff. Structures and charges are r²SCAN's. In, Ga and Zn count as bonded to O within 2.65, 2.35 and 2.5 Å, and to H within 2.45, 2.2 and 2.25. A bond to O is broken or made if it passes that by 0.15 Å on both sides. Coordinates are in Å from the O, the vacant site, the H or the middle of two H.", "film's_making": "The film is modelled by 7 cubic, periodic and stoichiometric cells of 174 atoms, with no surface and no hydrogen of their own. A learned potential cooled each from a melt, at 30 K/ps from 1,900 to 700 K, at no pressure. Most compositions were cooled more slowly, but those like this one then tend to crystallise. 1 more of this film's cells was dropped for beginning to crystallise. r²SCAN relaxed the cells to zero pressure, though a cube keeps a shear stress of about 1 GPa, and aged them: it put a vacancy (neutral, and +2) or a proton at each O, or a hydride beside each metal atom, relaxed, undid that and relaxed again, and kept any form that was over 0.04 eV lower with no O–O or metal–metal bond. A wider search can still find lower ones. A sputtered or ALD film isn't made so, and its structure may differ.", "known_errors": "At 34 sites r²SCAN's search was repeated with twice the effort and another seed. Of their 50 lowest barriers, 37 stayed within 0.05 eV. The rest moved by a median of 24%, and three several-fold, mostly as the defect began in another form. At the full cutoff and with opposite finite differences, 12 hops' r²SCAN prefactors moved by 0.08 of a decade (root mean square; 20%), but the harmonic approximation itself wasn't tested. Converged again in cells eight times as large, in r²SCAN at the lower cutoff, 61 barriers moved by 0.10 eV (root mean square; 12% of their mean), and most where the defect rearranges the film widely. Nine more had saddles whose filled level lay over r²SCAN's conduction edge or within 0.3 eV of it, and at least four of those ionised. Even with their electrons kept at the defect, the nine fell by 25% on average (17% in HSE06 at those structures), and two by over 75%. At the same structures, 31 r²SCAN barriers differed in VASP by 0.05 eV (root mean square; 6%). Against the RPA at the same structures, 36 barriers of defects with H were on average 12% lower in r²SCAN, and 7 to 8% in HSE06 and DD-PBE0, while HISS's scattered by 12%. For 24 of bare vacancies, the root mean square difference was 5% in HSE06 and DD-PBE0, 10% in r²SCAN and 14% in HISS.", "lab_check": "We found no measured barrier or rate that is known to be this defect's, so these values are unchecked. Models of films' anneals and transistors' drift that were built on like calculations have missed their tests against measurements.", "cell": {"atoms": "In60 Zn12 O102", "side_Å": 13.24, "film's_density_g/cm³": 6.63}, "site": "cell 3, site 164 (In2Zn), an O that was chosen at random, apart from its cell's others", "charges": [{"charge": "+1", "start": {"vacant_O_site_in_the_perfect_film": {"its_metals_(and_how_many_O_each_has)": "Zn at 1.93 Å (5 O), In at 2.10 Å (5 O), In at 2.14 Å (6 O)", "Bader_charge_e": -1.29, "electron's_potential_energy_over_the_mean_at_O_eV": 0.74}, "hydrogen_is": "H on metal", "hydrogen": [{"nearest_O_Å": 2.801, "its_metals": "Zn at 1.74 Å (4 O), In at 2.00 Å (4 O)", "Bader_charge_e": -0.47}]}, "search": "36 relaxations at neighbouring places, 11 NEBs and 14 saddles", "ionising": "It can give electrons to the conduction band, as it becomes a hydroxyl. In r²SCAN the lowest such way found has its top 1.22 eV over the start. That is only an upper bound, and has no rate, since the band lies well over its true edge at this k-point. That way is lower than any hop that was found at this charge, so in r²SCAN it would probably ionise first.", "hops": [{"hop": "H moves among the metals", "saddles_on_the_way": 1, "H_moves_Å": [4.24], "film's_change": {"furthest_move": "O by 1.02 Å", "move_over_0.5_Å": "3 O, 1 Zn and 1 In", "bonds_broken": "2 In–O and 2 Zn–O", "bonds_made": "1 In–O and 1 Zn–O"}, "saddle": {"its_unstable_mode_moves_most": "H", "hydrogen": [{"nearest_O_Å": 2.078, "its_metals": "Zn at 1.61 Å (3 O), Zn at 2.06 Å (4 O)", "Bader_charge_e": -0.33}], "atoms_within_3.5_Å_of_the_moving_H_xyz": "H 0.00 0.00 0.00; Zn 0.82 0.94 1.01; Zn 0.77 1.03 -1.61; O 0.29 -2.00 0.49; O -0.10 2.31 -0.16; O -2.57 -0.24 -0.13; In -1.63 -1.71 1.04; O 2.40 -0.36 1.39; In -2.09 1.89 -0.35; O -0.35 0.23 -3.00; O 2.67 0.76 -1.22; Zn 1.36 -1.92 2.15; In -2.22 -0.76 -2.33; In 0.61 -3.25 -1.14", "imaginary_wavenumber_cm⁻¹": 330}, "end": {"hydrogen_is": "H on metal", "hydrogen": [{"nearest_O_Å": 2.538, "its_metals": "Zn at 1.60 Å (3 O), Zn at 1.77 Å (3 O)", "Bader_charge_e": -0.42}]}, "end_over_the_start_eV": {"r²SCAN": 0.92, "HSE06": 0.91, "DD-PBE0": 0.91, "HISS": 0.87, "HSE06, relaxed": 0.91}, "barrier_eV": {"r²SCAN": 1.85, "HSE06": 1.89, "DD-PBE0": 1.89, "HISS": 1.97, "HSE06, relaxed": 1.85}, "barrier's_range_across_methods": {"eV": 0.13, "percent_of_their_mean": 7}, "repeats": [{"method": "Exact exchange with RPA correlation in our DFT code, on r²SCAN's orbitals, with a screening cutoff of 200 eV and at the same k-point and structures. The program warns of so coarse a mesh, but in one InGaZnO₄ cell a 2×2×2 one moved a level and two barriers by under 0.01 eV (about 1% of a barrier).", "barrier_eV": 2.03}], "zero-point_change_eV": 0.01, "rates": {"100 °C": {"prefactor_THz": 2.5, "log10_of_the_rate_per_second": {"r²SCAN": -12.6, "HSE06": -13.2, "DD-PBE0": -13.2, "HISS": -14.3, "HSE06, relaxed": -12.6}, "range_in_decades": 1.7, "H's_rate_over_D's": 1.3}, "250 °C": {"prefactor_THz": 2.7, "log10_of_the_rate_per_second": {"r²SCAN": -5.4, "HSE06": -5.8, "DD-PBE0": -5.8, "HISS": -6.6, "HSE06, relaxed": -5.4}, "range_in_decades": 1.2, "H's_rate_over_D's": 1.3}, "400 °C": {"prefactor_THz": 2.9, "log10_of_the_rate_per_second": {"r²SCAN": -1.4, "HSE06": -1.7, "DD-PBE0": -1.7, "HISS": -2.3, "HSE06, relaxed": -1.4}, "range_in_decades": 1.0, "H's_rate_over_D's": 1.2}}}]}], "note_on_the_runs": "A run of rough relaxations has up to four, with the time of all and the steps of the longest.", "run_times": ["rough r²SCAN relaxations of a search, in our DFT code, 9 runs (174 atoms): 303 to 399 s each on 8 vCPUs (AMD EPYC).", "rough r²SCAN bands, with their saddles and descents, in our DFT code, 9 runs (174 atoms): 890 to 4,559 s each on 8 vCPUs (AMD EPYC, Intel Xeon).", "rough r²SCAN bands, with their saddles and descents, in our DFT code, 2 runs (174 atoms): 324 to 420 s each on 4 vCPUs (AMD EPYC).", "r²SCAN saddle search and single point, in our DFT code, 2 runs (174 atoms): 231 to 535 s each on 8 vCPUs (AMD EPYC, Intel Xeon).", "single points in HSE06, DD-PBE0, HISS, with the search for lower states, in our DFT code, 2 runs (174 atoms): 43 to 107 s each on one H100.", "HSE06 saddle search and single point, in our DFT code (174 atoms): 34 s on one H100.", "r²SCAN relaxation and single point, in our DFT code (174 atoms): 521 s on 8 vCPUs (Intel Xeon).", "HSE06 relaxation and single point, in our DFT code (174 atoms): 34 s on one H100.", "the whole cell's rough r²SCAN force constants, by finite differences, in our DFT code, 2 runs (174 atoms): 244 to 261 s each on one H100.", "single point with r²SCAN, then the RPA, in our DFT code, 2 runs (174 atoms): 326 to 329 s each on one H100."]}